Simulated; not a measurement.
{"title": "As (adatom) + Ge (top layer) → As (top layer) + Ge (adatom), on Si(001)-2×1, with its top layer of Ge", "sort": "incorporation of an adatom", "process": "epitaxy on Si from the vapour, or its doping, pretreatment or contamination", "equation": "As (adatom) + Ge (top layer) → As (top layer) + Ge (adatom)", "surface": "Si(001)-2×1, with its top layer of Ge: rows of dimers, eight to a cell. It is clean.", "series": [{"series": "incorporation of an adatom, as the dopant changes (crystal: Si; face: (001)-2×1; cover: none; top layers: with its top layer of Ge)", "what_changes": "the dopant", "here": "As"}, {"series": "incorporation of an adatom, as the top layers change (dopant: As; crystal: Si; face: (001)-2×1; cover: none)", "what_changes": "the top layers", "here": "with its top layer of Ge"}], "method": {"slab": "The slab has 7 atomic layers, and was built at the bulk's r²SCAN+rVV10 lattice constants. Its lowest two layers are held, as is the underside's ending of H. The top's reconstruction and cover were chosen, and weren't tested against others. For this record DFT relaxed all but the 64 held atoms of the slab's 145 (Ge₁₆Si₉₆AsH₃₂), in a periodic cell of 15.37 by 15.37 Å at 90° (2.36 nm²) that is 22.5 Å high.", "dft": "Plane-wave PAW DFT in our DFT code, with a cutoff of 510 eV (around which the plane waves fade out), the single k-point (0.25, 0.25), Gaussian smearing of 0.02 eV and a dipole correction. Structures were converged on r²SCAN+rVV10's own forces, to 0.03 eV/Å unless a doubt says otherwise, by our optimiser, in which a learned potential only chooses the next point. Each energy is then a single point with a search for lower electronic states, magnetic ones included. The values in HSE06-D3(BJ), rev-vdW-DF2 and RPBE are such single points on r²SCAN+rVV10's structures, and not those methods' own minima or saddles. RPBE has no dispersion term, so can put a state that dispersion binds, as it does a large adsorbed molecule, far too high.", "search": "Where a state's sites or forms were searched, that was done with the potential PET-MAD (PET-MAD-S 1.6, learned from r²SCAN without spin), with D3(BJ) added. DFT relaxed the lowest few, and its lowest is given, passing over any that were seen to have split or swapped atoms. A lower form may exist.", "warnings": "The optimiser's points go through the program's interface for dynamics, which can warn of a trajectory's energy whenever the search jumps to an unrelated structure. A real change of electronic state at a given structure shows against its single point, and is then listed as a doubt."}, "known_errors": ["This sort of energy hasn't been checked against measurements.", "On our structures, mostly of non-metals, VASP's single points repeated 133 of r²SCAN+rVV10's barriers to 0.008 eV on average (1% of their mean size), and 159 reaction energies to 0.012 eV (1%). A finer k-mesh moved such values by under 0.01 eV on average (under 1%), and by 0.17 eV at most.", "Energies are electronic ones, extrapolated to no smearing, with no zero-point, thermal or entropy terms and no spin–orbit coupling. They hold for this slab and coverage, and the slab's size wasn't varied for this case."], "values": [{"quantity": "incorporation energy", "definition": "The change in energy as an adatom of As and one Ge atom of the top layer swap roles, which is negative where that is favoured. Each adatom is in the lowest place that was found near the site. No path between the two was calculated.", "eV": {"r²SCAN+rVV10": -0.53, "HSE06-D3(BJ)": -0.52, "rev-vdW-DF2": -0.52, "RPBE": -0.51}, "agreement": "The slab's 3 methods with dispersion agree on the sign, and span 0.01 eV, or 2% of r²SCAN+rVV10's value. RPBE, without dispersion, has the same sign as r²SCAN+rVV10."}], "states": {"about": "All of these are r²SCAN+rVV10's, unless a key names another method. An atom's number is its place in the cell, and a bonded neighbour is any atom within about 1.3 times the sum of the covalent radii, which at a saddle can be a mere contact. Bader's charges are left out where their basins were doubtful, and on a slab with covalent bonds between like atoms, where their signs can mislead. Löwdin's are on another scale, and are too positive by the electrons that their orbitals miss, as their mean shows. Atoms' moments are Hirshfeld's. A slab's gap and edges are those of the whole thin slab at its k-points, surface states and underside included, so they aren't the material's own. Those points omit Γ, so they can overstate even the slab's gap, and serve only to compare states. The dipole is the whole cell's, and is positive where its positive end is on top.", "each": [{"state": "As as an adatom", "formula": "Ge₁₆Si₉₆AsH₃₂", "forms_relaxed_by_dft": 6, "bonded_neighbours_Å": {"As145": "Si23 2.39, Ge11 2.45, Ge7 2.48", "Ge11": "Si27 2.42, Si23 2.48, As145 2.45, Ge12 2.47"}, "loewdin_charges_e": {"As145": 0.01, "Ge11": 0.07, "mean of all atoms": 0.04}, "moments_muB": {"cell": 1.0, "Ge12": 0.51}, "gap_eV": {"r²SCAN+rVV10": 0.64, "HSE06-D3(BJ)": 0.99}, "band_edges_from_the_vacuum_eV": {"r²SCAN+rVV10": {"highest_filled": -5.09, "lowest_empty": -4.46}, "HSE06-D3(BJ)": {"highest_filled": -5.2, "lowest_empty": -4.21}}, "dipole_e_Å": -0.07, "positions_Å": "Ge7 8.69 3.92 14.92; Ge11 8.59 7.60 14.97; Ge12 11.06 7.67 14.93; Si23 7.69 5.79 13.53; Si27 7.74 9.56 13.82; As145 7.30 5.73 15.89"}, {"state": "As in the top layer, and the Ge atom that it displaced as an adatom nearby", "formula": "Ge₁₆Si₉₆AsH₃₂", "forms_relaxed_by_dft": 8, "bonded_neighbours_Å": {"Ge145": "Ge12 2.49, Ge16 2.50, Si28 2.51", "As11": "Si23 2.39, Si27 2.39, Ge12 2.54"}, "loewdin_charges_e": {"Ge145": 0.06, "As11": -0.1, "mean of all atoms": 0.04}, "moments_muB": {"cell": 1.0, "Ge15": 0.53}, "gap_eV": {"r²SCAN+rVV10": 0.66, "HSE06-D3(BJ)": 1.01}, "band_edges_from_the_vacuum_eV": {"r²SCAN+rVV10": {"highest_filled": -5.1, "lowest_empty": -4.44}, "HSE06-D3(BJ)": {"highest_filled": -5.2, "lowest_empty": -4.19}}, "dipole_e_Å": -0.06, "positions_Å": "As11 8.19 7.71 15.21; Ge12 10.73 7.74 15.06; Ge16 10.75 11.42 15.14; Si23 7.78 5.88 13.73; Si27 7.74 9.53 13.73; Si28 11.49 9.61 13.58; Ge145 12.17 9.55 15.99"}]}, "run_times": ["relaxations with the learned potential PET-MAD and D3(BJ), 2 runs (145 atoms): 278 to 413 s each on 8 vCPUs (AMD EPYC).", "r²SCAN+rVV10 relaxation in our DFT code, with the learned potential PET-MAD choosing the steps, 14 runs (145 atoms): 203 to 579 s each on 16 vCPUs (AMD EPYC).", "r²SCAN+rVV10 single point in our DFT code, with a search for lower electronic states, 14 runs (145 atoms): 117 to 298 s each on 16 vCPUs (AMD EPYC).", "rev-vdW-DF2 single point in our DFT code, with a search for lower electronic states, 2 runs (145 atoms): 92 to 93 s each on 16 vCPUs (AMD EPYC).", "RPBE single point in our DFT code, with a search for lower electronic states, 2 runs (145 atoms): 95 to 98 s each on 16 vCPUs (AMD EPYC).", "HSE06-D3(BJ) single point in our DFT code, with a search for lower electronic states, 2 runs (145 atoms): 20 to 24 s each on one H200."]}